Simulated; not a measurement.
{"material": "Fm-3m Li₂Se(110) on R-3m B₆As(10-11)", "family": "junctions of semiconductors and insulators", "design": {"substrate": "B6As", "film": "Li2Se", "fit": 1}, "method": "One abrupt interface between two stoichiometric slabs in vacuum, at 0 K, with the film strained to the substrate. Indices are on the axes of each space group's standard setting. Each crystal was relaxed beforehand in r²SCAN+rVV10 in VASP. The learned potential PET-MAD ranked its faces and endings, and with D3 chose the arrangement, and but for magnetic metals and some other magnets set the film's thinning and inner displacements and each slab's far face, which DFT holds as they are. r²SCAN+rVV10 in our DFT code (PAW, 480 eV, dipole correction) relaxed up to 6 Å on each side of the interface, and the same atoms of each slab alone, for up to three pairs of endings. The values are those of the pair with the highest work of separation less the cost of its two cuts, which is the potential's less what the bare slabs gain in DFT. Band edges are those of the unstrained bulk crystals in HSE06, plus any spin–orbit shift from r²SCAN in VASP, lined up by the atoms' potentials in each slab's middle, and followed to the interface along any field there.", "check_against_measurements": {"summary": "The valence offsets were compared with published measurements on 103 pairs, whatever face was measured, and the conduction offsets on 40, many of them derived from measured gaps. They were 0.91 and 0.93 eV off (root mean square). Half of the valence offsets were within 0.38 eV, but 19 missed by over 1 eV, and the worst by 3.9 eV. Sorted afterwards, those with a face that is said to be made neutral by a partly filled plane, or with a warning of a field, did no better than predicting no change, and those with a gap of over 6 eV were about 1.2 eV off. The work and the dipole are unchecked. About a fifth of the library was added after this comparison: most of its magnets, ordered alloys and semimetals, every crystal of over 24 atoms, and those with Pr, Nd or a noble gas.", "properties": {"valence offset": {"bar": "missed, with a mean error in a change of 0.92 eV, against a bar of 0.35 and 1.76 for predicting no change", "least_change_taken_as_resolved": "0.95 eV"}, "conduction offset": {"bar": "missed, with a mean error in a change of 0.70 eV, against a bar of 0.35 and 1.42 for predicting no change", "least_change_taken_as_resolved": "0.95 eV"}}}, "known_limit": "Our DFT code often warns that a k-mesh, which is shifted off Γ, lacks the crystal's symmetry. For 107 bulk crystals with that warning, the HSE06 gaps were within 0.1 eV of VASP's. Its effect on the slabs is untested.", "warnings": ["Nothing tests how far the two crystals would react in time, or whether this interface could be grown. Other faces, endings or oxygen contents can give very different values."], "caution": "Some of these results are doubtful; see the notes after them.", "substrate": {"formula": "B6As", "space_group": "R-3m", "lattice_lengths_A": [6.13, 6.13, 11.879], "face": "(10-11)", "cells_in_the_ending": 1, "outer_planes_before_relaxing": "As, B₂ at 0.5 Å, B₂ at 1.1 Å, B₄ at 1.9 Å", "on_the_relaxed_bare_face": "each element's outermost atom lies at a depth of 0.0 Å for As and 0.8 Å for B", "hse06_gap_eV": 3.39, "r2scan_rvv10_gap_without_spin_orbit_coupling_eV": 2.84, "spin_orbit_coupling_included": true, "bare_ionisation_energy_eV": 7.12, "bare_electron_affinity_eV": 3.73}, "film": {"formula": "Li2Se", "space_group": "Fm-3m", "lattice_lengths_A": [5.954, 5.954, 5.954], "face": "(110)", "cells_in_the_ending": 1, "outer_planes_before_relaxing": "Li₂Se, Li₂Se at 2.1 Å", "on_the_relaxed_bare_face": "each element's outermost atom lies at a depth of 0.0 Å for Se and 0.1 Å for Li", "note": "The lattice lengths are the unstrained crystal's, and the bare levels the strained film's.", "hse06_gap_eV": 3.68, "r2scan_rvv10_gap_without_spin_orbit_coupling_eV": 3.4, "spin_orbit_coupling_included": true, "bare_ionisation_energy_eV": 5.79, "bare_electron_affinity_eV": 2.12}, "fit": "2 cells of Li₂Se(110) on 2 of B₆As(10-11), with [001] along [1-210], in 53.2 Å² and 166 atoms; the film is strained by +3.0% and +3.0% in the plane and −1.1% along its normal", "values": {"valence_offset_eV": -0.72, "conduction_offset_eV": -0.43, "work_of_separation_J_per_m2": 1.02, "shortest_distance_across_A": 2.11, "interface_dipole_eV": -2.05, "alignment": "staggered (type II), with the lower conduction edge in Li₂Se and the higher valence edge in B₆As"}, "standard_errors": {}, "definitions": {"valence_offset_eV": "The film's valence edge less the substrate's.", "conduction_offset_eV": "The film's conduction edge less the substrate's.", "work_of_separation_J_per_m2": "The energy to part the interface into two relaxed slabs, with the film still strained.", "shortest_distance_across_A": "The shortest distance between an atom of the substrate and one of the film.", "interface_dipole_eV": "How far joining raises the film's levels against the substrate's, from where a common vacuum level puts them."}, "search": ["the learned potential PET-MAD, with D3's dispersion, relaxed 32 placings, and has a work of separation of 1.31 J/m² for this one", "B₆As ends, before relaxing and in one cell of its face, in As, B₂ at 0.5 Å, B₂ at 1.1 Å, B₄ at 1.9 Å", "Li₂Se ends, before relaxing and in one cell of its face, in Li₂Se, Li₂Se at 2.1 Å"], "other_endings": [], "bonding": "shortest distance across 2.11 Å (Se–B, the film's atom first); contacts within 1.17 times their covalent radii and 0.7 Å of both atoms' shortest: Se–B 1.9 per nm² at 2.11 Å, Li–B 3.8 per nm² at 2.34 Å, Se–As 1.9 per nm² at 2.39 Å, Li–As 3.8 per nm² at 2.51 Å", "structure": {"cell_A": [[-3.538, 5.006, 0.0], [-7.084, -5.006, 0.0], [0.0, 0.0, 50.4]], "symbols": "As B B B B B B B B B B B B As As B B B B B B B B B B B B As As B B B B B B B B B B B B As As B B B B B B B B B B B B As As B B B B B B B B B B B B As As B B B B B B B B B B B B As As B B B B B B B B B B B B As As B B B B B B B B B B B B As Li Li Se Li Li Se Li Li Se Li Li Se Li Li Se Li Li Se Li Li Se Li Li Se Li Li Se Li Li Se Li Li Se Li Li Se Li Li Se Li Li Se Li Li Se Li Li Se Li Li Se Li Li Se", "substrate_atoms": 112, "positions_from_the_learned_potential_A": [[-6.36, -0.75, 6.69], [-1.94, 2.38, 7.55], [-3.3, 1.42, 7.64], [-3.49, 3.08, 7.97], [-1.79, 0.68, 7.97], [-7.91, -3.06, 8.84], [-9.07, -1.42, 8.84], [-4.42, 1.8, 8.92], [-3.31, 0.24, 8.92], [-1.82, 0.76, 9.73], [-3.43, 3.04, 9.73], [-1.88, 2.43, 10.2], [-3.32, 1.41, 10.42], [-6.19, -0.62, 10.82], [-7.97, -1.88, 11.78], [-3.74, 1.11, 12.14], [-5.2, 0.08, 12.39], [-7.01, -3.26, 12.85], [-8.95, -0.51, 12.85], [-2.64, 0.73, 13.64], [-3.74, 2.28, 13.64], [-0.89, 0.53, 13.79], [-3.33, 3.99, 13.79], [-8.91, -0.49, 14.58], [-6.97, -3.23, 14.58], [-3.64, 1.18, 15.04], [-5.11, 0.15, 15.29], [-7.96, -1.87, 15.65], [-2.66, 1.88, 16.63], [-5.51, -0.14, 16.99], [-6.97, -1.17, 17.24], [-1.7, 0.49, 17.7], [-3.64, 3.24, 17.7], [-9.72, -0.53, 18.49], [-7.28, -3.98, 18.49], [-7.97, -0.72, 18.64], [-6.88, -2.27, 18.64], [-3.6, 3.27, 19.43], [-1.66, 0.52, 19.43], [-5.41, -0.07, 19.88], [-6.88, -1.11, 20.14], [-2.63, 1.89, 20.52], [-4.4, 0.65, 21.45], [-7.37, -1.46, 21.76], [-8.81, -2.47, 22.21], [-8.84, -0.78, 22.57], [-7.22, -3.07, 22.57], [-6.19, -1.77, 23.08], [-7.27, -0.23, 23.08], [-2.63, 3.1, 23.69], [-1.49, 1.49, 23.69], [-6.91, -2.88, 24.29], [-8.57, -0.55, 24.29], [-6.93, -1.14, 24.54], [-8.41, -2.19, 25.0], [-5.3, 0.01, 25.15], [-4.59, 4.26, 6.69], [-7.25, 2.38, 7.55], [-8.61, 1.42, 7.64], [-5.27, -1.92, 7.97], [-7.11, 0.68, 7.97], [-6.13, 1.94, 8.84], [-3.76, -1.42, 8.84], [-6.19, -3.21, 8.92], [-8.63, 0.24, 8.92], [-7.13, 0.76, 9.73], [-5.21, -1.96, 9.73], [-3.65, -2.58, 10.2], [-5.09, -3.6, 10.42], [-0.88, -0.62, 10.82], [-6.19, 3.13, 11.78], [-9.05, 1.11, 12.14], [-10.51, 0.08, 12.39], [-5.24, 1.75, 12.85], [-3.64, -0.51, 12.85], [-7.95, 0.73, 13.64], [-5.51, -2.73, 13.64], [-6.2, 0.53, 13.79], [-5.11, -1.02, 13.79], [-3.6, -0.49, 14.58], [-5.2, 1.77, 14.58], [-8.95, 1.18, 15.04], [-10.42, 0.15, 15.29], [-6.19, 3.14, 15.65], [-7.97, 1.88, 16.63], [-3.74, 4.87, 16.99], [-5.2, 3.83, 17.24], [-7.01, 0.49, 17.7], [-5.41, -1.77, 17.7], [-4.41, -0.53, 18.49], [-5.51, 1.02, 18.49], [-2.66, -0.72, 18.64], [-5.11, 2.74, 18.64], [-5.38, -1.74, 19.43], [-6.97, 0.52, 19.43], [-3.64, 4.93, 19.88], [-5.11, 3.9, 20.14], [-7.95, 1.89, 20.45], [-9.75, 0.61, 21.47], [-1.91, -1.35, 21.9], [-3.33, -2.35, 21.93], [-3.43, -0.72, 22.54], [-5.36, 2.02, 22.54], [-4.48, 3.18, 23.64], [-2.03, -0.28, 23.64], [-4.48, -1.97, 23.15], [-6.9, 1.44, 23.16], [-5.62, 1.86, 24.31], [-3.66, -0.9, 24.31], [-2.2, -1.55, 24.95], [-3.73, -2.63, 24.6], [-5.4, -3.82, 25.36], [-7.75, -0.11, 43.61], [-6.22, -2.27, 43.62], [-5.22, 0.07, 43.71], [-4.34, -1.18, 41.68], [-6.1, 1.31, 41.68], [-8.76, 1.32, 41.73], [-7.86, 0.05, 39.61], [-6.11, -2.42, 39.62], [-5.22, 0.06, 39.59], [-4.32, -1.2, 37.55], [-6.11, 1.33, 37.55], [-8.76, 1.32, 37.55], [-7.86, 0.05, 35.47], [-6.11, -2.43, 35.47], [-5.22, 0.06, 35.47], [-4.32, -1.2, 33.38], [-6.11, 1.33, 33.38], [-8.76, 1.32, 33.38], [-7.87, 0.02, 31.37], [-6.14, -2.42, 31.37], [-5.21, 0.07, 31.3], [-4.22, -1.3, 29.39], [-6.17, 1.46, 29.39], [-8.78, 1.3, 29.4], [-7.96, 0.03, 27.37], [-6.16, -2.51, 27.37], [-5.15, 0.11, 27.52], [-4.21, 2.4, 43.61], [-2.68, 0.23, 43.62], [-8.76, -2.44, 43.71], [-7.88, -3.69, 41.68], [-9.64, -1.19, 41.68], [-5.21, 3.82, 41.73], [-4.32, 2.55, 39.61], [-2.57, 0.08, 39.62], [-8.76, -2.44, 39.59], [-7.87, -3.7, 37.55], [-9.65, -1.18, 37.55], [-5.22, 3.82, 37.55], [-4.32, 2.56, 35.47], [-2.57, 0.07, 35.47], [-8.76, -2.44, 35.47], [-7.87, -3.7, 33.38], [-9.65, -1.18, 33.38], [-5.22, 3.82, 33.38], [-4.31, 2.57, 31.32], [-2.55, 0.09, 31.32], [-8.77, -2.45, 31.26], [-7.88, -3.77, 29.24], [-9.72, -1.17, 29.24], [-5.2, 3.83, 29.2], [-4.4, 2.69, 26.88], [-2.47, -0.04, 26.88], [-8.79, -2.46, 27.02]], "relaxed_positions_A": [[-6.36, -0.75, 6.69], [-1.94, 2.38, 7.55], [-3.3, 1.42, 7.64], [-3.49, 3.08, 7.97], [-1.79, 0.68, 7.97], [-7.91, -3.06, 8.84], [-9.07, -1.42, 8.84], [-4.42, 1.8, 8.92], [-3.31, 0.24, 8.92], [-1.82, 0.76, 9.73], [-3.43, 3.04, 9.73], [-1.88, 2.43, 10.2], [-3.32, 1.41, 10.42], [-6.19, -0.62, 10.82], [-7.97, -1.88, 11.78], [-3.74, 1.11, 12.14], [-5.2, 0.08, 12.39], [-7.01, -3.26, 12.85], [-8.95, -0.51, 12.85], [-2.64, 0.73, 13.64], [-3.74, 2.28, 13.64], [-0.89, 0.53, 13.79], [-3.33, 3.99, 13.79], [-8.91, -0.49, 14.58], [-6.97, -3.23, 14.58], [-3.64, 1.18, 15.04], [-5.11, 0.15, 15.29], [-7.96, -1.87, 15.65], [-2.66, 1.88, 16.63], [-5.51, -0.14, 16.99], [-6.97, -1.17, 17.24], [-1.7, 0.49, 17.7], [-3.64, 3.24, 17.7], [-9.72, -0.53, 18.49], [-7.28, -3.98, 18.49], [-7.97, -0.72, 18.64], [-6.88, -2.27, 18.64], [-3.6, 3.27, 19.43], [-1.66, 0.52, 19.43], [-5.41, -0.07, 19.88], [-6.88, -1.11, 20.14], [-2.65, 1.88, 20.53], [-4.41, 0.64, 21.47], [-7.37, -1.46, 21.77], [-8.81, -2.48, 22.2], [-8.84, -0.78, 22.57], [-7.22, -3.06, 22.57], [-6.19, -1.77, 23.1], [-7.28, -0.24, 23.1], [-2.64, 3.09, 23.69], [-1.5, 1.48, 23.69], [-6.93, -2.89, 24.3], [-8.58, -0.56, 24.3], [-6.94, -1.15, 24.56], [-8.42, -2.2, 25.0], [-5.29, 0.02, 25.17], [-4.59, 4.26, 6.69], [-7.25, 2.38, 7.55], [-8.61, 1.42, 7.64], [-5.27, -1.92, 7.97], [-7.11, 0.68, 7.97], [-6.13, 1.94, 8.84], [-3.76, -1.42, 8.84], [-6.19, -3.21, 8.92], [-8.63, 0.24, 8.92], [-7.13, 0.76, 9.73], [-5.21, -1.96, 9.73], [-3.65, -2.58, 10.2], [-5.09, -3.6, 10.42], [-0.88, -0.62, 10.82], [-6.19, 3.13, 11.78], [-9.05, 1.11, 12.14], [-10.51, 0.08, 12.39], [-5.24, 1.75, 12.85], [-3.64, -0.51, 12.85], [-7.95, 0.73, 13.64], [-5.51, -2.73, 13.64], [-6.2, 0.53, 13.79], [-5.11, -1.02, 13.79], [-3.6, -0.49, 14.58], [-5.2, 1.77, 14.58], [-8.95, 1.18, 15.04], [-10.42, 0.15, 15.29], [-6.19, 3.14, 15.65], [-7.97, 1.88, 16.63], [-3.74, 4.87, 16.99], [-5.2, 3.83, 17.24], [-7.01, 0.49, 17.7], [-5.41, -1.77, 17.7], [-4.41, -0.53, 18.49], [-5.51, 1.02, 18.49], [-2.66, -0.72, 18.64], [-5.11, 2.74, 18.64], [-5.38, -1.74, 19.43], [-6.97, 0.52, 19.43], [-3.64, 4.93, 19.88], [-5.11, 3.9, 20.14], [-7.95, 1.89, 20.45], [-9.76, 0.61, 21.47], [-1.92, -1.36, 21.9], [-3.35, -2.36, 21.94], [-3.44, -0.73, 22.56], [-5.37, 2.01, 22.56], [-4.48, 3.19, 23.64], [-2.03, -0.28, 23.64], [-4.49, -1.99, 23.18], [-6.91, 1.44, 23.18], [-5.63, 1.87, 24.32], [-3.65, -0.92, 24.32], [-2.17, -1.54, 25.06], [-3.75, -2.65, 24.62], [-5.43, -3.84, 25.39], [-7.74, -0.1, 43.7], [-6.2, -2.26, 43.71], [-5.2, 0.08, 43.8], [-4.32, -1.17, 41.77], [-6.09, 1.32, 41.77], [-8.74, 1.33, 41.82], [-7.85, 0.06, 39.71], [-6.1, -2.41, 39.71], [-5.2, 0.07, 39.69], [-4.31, -1.19, 37.64], [-6.1, 1.34, 37.64], [-8.74, 1.33, 37.64], [-7.85, 0.06, 35.56], [-6.1, -2.42, 35.56], [-5.2, 0.07, 35.56], [-4.31, -1.19, 33.48], [-6.1, 1.34, 33.48], [-8.74, 1.33, 33.48], [-7.86, 0.04, 31.41], [-6.12, -2.42, 31.41], [-5.2, 0.08, 31.39], [-4.2, -1.27, 29.41], [-6.13, 1.47, 29.41], [-8.76, 1.32, 29.41], [-7.91, 0.05, 27.37], [-6.13, -2.47, 27.37], [-5.16, 0.11, 27.55], [-4.19, 2.41, 43.7], [-2.66, 0.24, 43.71], [-8.74, -2.43, 43.8], [-7.86, -3.68, 41.77], [-9.63, -1.18, 41.77], [-5.2, 3.83, 41.82], [-4.31, 2.56, 39.71], [-2.56, 0.09, 39.71], [-8.75, -2.43, 39.69], [-7.85, -3.69, 37.64], [-9.64, -1.17, 37.64], [-5.2, 3.83, 37.64], [-4.31, 2.57, 35.56], [-2.56, 0.08, 35.56], [-8.75, -2.43, 35.56], [-7.85, -3.69, 33.48], [-9.64, -1.17, 33.48], [-5.2, 3.83, 33.48], [-4.29, 2.58, 31.38], [-2.53, 0.1, 31.38], [-8.75, -2.43, 31.34], [-7.88, -3.76, 29.26], [-9.71, -1.17, 29.26], [-5.18, 3.85, 29.31], [-4.42, 2.74, 26.88], [-2.43, -0.08, 26.88], [-8.81, -2.47, 27.05]], "largest_force_eV_per_A": 0.032}, "notes_on_the_results": {"warnings": ["Alone, the slab of B₆As has states deep in its gap, as a face that isn't fully reconstructed does. Its bare levels, the dipole and the work may therefore be far from a real surface's, and so may the line-up where the crystals hardly bond.", "The joined cell has next to no gap in r²SCAN, so the offsets depend on how the states there are filled."]}, "run_times": ["structure search with the learned potential PET-MAD and D3 (166 atoms): 472 s on 16 vCPUs (AMD EPYC).", "r²SCAN+rVV10 potentials and edges of a bulk crystal in our DFT code, 2 runs (3 to 14 atoms): 6 to 9 s each on 16 vCPUs (AMD EPYC).", "HSE06 band edges of a bulk crystal in our DFT code, 2 runs (3 to 14 atoms): 5 to 7 s each on 16 vCPUs (AMD EPYC).", "r²SCAN+rVV10 relaxation of a slab in our DFT code, 3 runs (54 to 166 atoms): 64 to 468 s each on 16 vCPUs (Intel Xeon).", "r²SCAN+rVV10 single point of a slab in our DFT code, 3 runs (54 to 166 atoms): 29 to 167 s each on 16 vCPUs (Intel Xeon)."]}